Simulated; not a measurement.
{"formula": "Hg2PaF7", "space_group": "Cc", "property": "Bader charges", "method": {"name": "r²SCAN+rVV10, with Bader's analysis of the density", "program": "our DFT code", "known_error": "In our tests on over 100 crystals, our DFT code's and VASP's mean charges of an element differed by 0.01 e in the median, and by about 0.3 e at most, in perchlorates, where our DFT code's match a calculation with all the electrons."}, "notes": ["Sites are numbered by element in the order of the structure's list, and are given only where an element's atoms differ by 0.05 e or more.", "A Bader charge is not an oxidation state: in a salt it's usually smaller, and in an alloy it also counts how the atoms share the space.", "Our own script averages the atoms' charges, and gives any maximum of the density on a bond between two like atoms of a non-metal or metalloid to those atoms.", "The values leave out spin–orbit coupling.", "The remaining notes are on the crystal's structure and ground state.", "Few compounds of Pa have been made, so a missing competing phase is likelier than usual.", "Where empty 5f levels set the gap, that in r²SCAN+rVV10 can be far narrower than a hybrid functional's, and we haven't tested it against measurement.", "With spin–orbit coupling a gap in r²SCAN+rVV10 is usually too narrow, so it needn't be nearer the real one than the gap without."], "structure": {"cell": {"a": 11.576, "b": 8.331, "c": 8.103, "beta": 127.46}, "sites": [["Hg", "4a", 0, 0.0094, 0], ["Hg", "4a", 0.227, 0.0399, 0.3721], ["Pa", "4a", 0.0963, 0.4872, 0.9384], ["F", "4a", 0.1248, 0.2631, 0.4857], ["F", "4a", 0.1942, 0.2668, 0.9632], ["F", "4a", 0.1996, 0.4198, 0.2797], ["F", "4a", 0.3458, 0.4704, 0.6691], ["F", "4a", 0.3773, 0.0971, 0.7066], ["F", "4a", 0.4433, 0.1824, 0.4094], ["F", "4a", 0.4869, 0.0945, 0.1022]], "relaxed_in": "r²SCAN+rVV10", "starting_structure": "a guess, made by putting other elements into another crystal's structure, and relaxing or resizing it with learned potentials"}, "values": {"mean_charges_e": {"Hg": 0.79, "Pa": 3.32, "F": -0.7}, "charges_of_unlike_sites_e": {"F1": -0.68, "F2": -0.68, "F3": -0.73, "F4": -0.69, "F5": -0.68, "F6": -0.7, "F7": -0.73}, "mean_basin_volumes_Å3": {"Hg": 23.3, "Pa": 13.9, "F": 13.5}}, "ground_state": {"method": "r²SCAN+rVV10", "program": "our DFT code", "energy_above_hull_meV_per_atom": 0, "magnetic_order": "none"}, "notes_on_the_results": {"notes": ["The remaining notes are on the crystal's structure and ground state.", "The crystal's relaxation began in space group P1 with 20 atoms in the primitive cell, and ended within 0.03 Å of the higher symmetry of space group Cc."]}, "run_times": {"this_property": ["Our DFT code, r²SCAN+rVV10 single point with Bader charges (20 atoms, 150 k-points): 29 s on 16 vCPUs (AMD EPYC)."]}}